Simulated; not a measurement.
{"formula": "ZnMnAl4Se8", "space_group": "C2", "property": "effective masses", "method": {"name": "r²SCAN without spin–orbit coupling or phonons, as the bare bands' conductivity masses, averaged over each edge's carriers at 300 K", "program": "The DFT code and BoltzTraP2 26.3.1", "known_error": "We have no test on magnets or on bands as narrow as its holes', whose masses depend strongly on the functional, and whose real carriers often hop as small polarons."}, "notes": ["A carrier's mass is the harmonic mean over directions.", "The distance to the next band is the least at one k-point, among the states within 0.1 eV of the edge.", "The masses are averaged over magnetic domains.", "The moments are held in their order, which a real crystal may have lost at 300 K. Another order, even of nearly the same energy, can halve or double a heavy mass.", "The remaining notes are on the crystal's structure and ground state.", "r²SCAN can choose the wrong magnetic order, or give one to a crystal that really has none."], "caution": "The crystal's structure or ground state is in some doubt; see the notes after the results.", "structure": {"cell": {"a": 7.966, "b": 10.873, "c": 7.969, "beta": 89.98}, "sites": [["Zn", "2a", 0, 0, 0], ["Mn", "2b", 0, 0.5009, 0.5], ["Al", "2a", 0, 0.5012, 0], ["Al", "2b", 0, 0.9996, 0.5], ["Al", "4c", 0.2494, 0.7504, 0.247], ["Se", "4c", 0.0031, 0.1305, 0.2554], ["Se", "4c", 0.0057, 0.6341, 0.7608], ["Se", "4c", 0.2402, 0.8665, 0.5027], ["Se", "4c", 0.2437, 0.3704, 0.0057]], "relaxed_in": "r²SCAN", "starting_structure": "a guess, made by putting other elements into another crystal's structure, and relaxing or resizing it with learned potentials"}, "values": {"electron_mass_mₑ": 0.33, "electron_masses_by_direction_mₑ": {"at 4° from [101]": 0.3, "at 4° from [10−1]": 0.31, "along b": 0.41}, "electron_density_of_states_mass_mₑ": 0.3, "effective_density_of_conduction_states_at_300_K_per_cm3": 4.1e+18, "distance_to_the_next_conduction_band_of_its_spin_eV": 0.13, "hole_mass_mₑ": 4.8, "hole_masses_by_direction_mₑ": {"along b": 3.9, "at 10° from [10−1]": 4.1, "at 10° from [101]": 7.9}, "hole_density_of_states_mass_mₑ": 5.5, "effective_density_of_valence_states_at_300_K_per_cm3": 3.2e+20, "distance_to_the_next_valence_band_of_its_spin_eV": 0.05}, "ground_state": {"method": "r²SCAN", "program": "dft", "energy_above_hull_meV_per_atom": 1, "magnetic_order": "antiferromagnetic"}, "notes_on_the_results": {"notes": ["The magnetic cell is twice as large as the crystal's primitive cell. That folds the bands, so the next band can be the same one, brought from another wavevector.", "The remaining notes are on the crystal's structure and ground state.", "Without a U, the gap in r²SCAN of a compound with moments on an open d shell can be several times too narrow."]}, "run_times": {"this_property": ["r²SCAN single point with band energies, 6 runs (28 atoms, 64 k-points, spin-polarised): from 2.6 min (bands at 43 k-points) to 7.9 min (bands at 320 k-points) on 16 vCPUs (AMD EPYC), summing to 32 min.", "BoltzTraP2, band interpolation and Boltzmann transport (28 atoms, 22 bands, 616 irreducible k-points): 31 s on 4 vCPUs (Intel Xeon).", "Together these used 8.7 vCPU-hours."]}}